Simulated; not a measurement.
{"formula": "Ca2Cu4SnSb3", "space_group": "P-4m2", "property": "orbital make-up of the electronic states", "method": {"name": "r²SCAN, with Löwdin's projections of the states", "program": "our DFT code", "known_error": "In our tests on 61 crystals, our DFT code and VASP agreed within 0.05 eV on a centre and 1 point on a share nine times in ten, but another choice of orbitals often changes a share by 10 to 60% of itself, and typically moves a centre by 0.1 eV, or by 0.3 for an early metal's d and 0.7 for a metal's p."}, "notes": ["Our DFT code projects the states on free atoms' orbitals, made orthogonal by Löwdin's method, and our own script averages over energy, so counts and shares are approximate.", "A shell's centre is the mean energy of the middle 80% of its filled states, over all its element's atoms, and its marks are the means around their 10% and 90% points. Its count includes its share of the bonds, so a formally empty shell has one too.", "Energies are from the Fermi level, and states are counted down to −12 eV, or −17 for Sn 5s, Sn 5p, Sb 5s and Sb 5p. A shell may have gaps between its marks, so its centre is a mean and needn't be a level. Weight in a distant band can pull a mark far out, and the centre too.", "Densities of states are of both spins, and are converged to about 5%, except beside narrow peaks and in dips. Those at the Fermi level are averaged over about 0.1 eV, so beside a steep edge they take in its tail.", "The rest of the states lies in shells that aren't named, such as most elements' outer s, or in no orbital, as between the atoms. Most metals' empty p shells aren't projected on, so their neighbours' counts and shares take in part of that weight.", "The empty d shell of Ca is projected on for the shares, and not for the counts.", "The d shell of Ca is wide enough to take in part of the neighbours' states, so its weight at the Fermi level can be too high.", "These states are calculated without spin–orbit coupling, which would split Sb 5p and Sn 5p."], "values": {"filled_shells": {"Cu 3d": {"electrons_per_atom": 9.8, "centre_eV": -3.25, "lower_mark_eV": -4.2, "upper_mark_eV": -2.2}, "Sn 5s": {"electrons_per_atom": 1.7, "centre_eV": -7.19, "lower_mark_eV": -10.7, "upper_mark_eV": -1.5}, "Sn 5p": {"electrons_per_atom": 3.1, "centre_eV": -3.39, "lower_mark_eV": null, "upper_mark_eV": -0.7}, "Sb 5s": {"electrons_per_atom": 1.7, "centre_eV": -9.85, "lower_mark_eV": -11.3, "upper_mark_eV": -4.3}, "Sb 5p": {"electrons_per_atom": 4.2, "centre_eV": -3.31, "lower_mark_eV": -5.8, "upper_mark_eV": -0.8}}, "states_at_the_fermi_level_per_eV_per_atom": 0.3, "mean_states_per_eV_per_atom_in_ranges_from_the_fermi_level": {"−1.5 to 0 eV": 0.43, "−0.3 to 0 eV": 0.31, "0 to 0.3 eV": 0.2, "0 to 1.5 eV": 0.16}, "shares_at_the_fermi_level_percent": {"Sb 5p": 42, "Cu 3d": 17, "Sn 5p": 14, "Ca 3d": 12, "Sn 5s": 5, "Sb 5s": 3, "the rest": 8}, "states_at_the_fermi_level_per_eV_per_atom_of_its_element": {"Ca 3d": 0.18, "Cu 3d": 0.13, "Sn 5s": 0.14, "Sn 5p": 0.4, "Sb 5s": 0.032, "Sb 5p": 0.41}}, "structure": {"cell": {"a": 4.385, "c": 11.049}, "sites": [["Ca", "2g", 0, 0.5, 0.2333], ["Cu", "1a", 0, 0, 0], ["Cu", "1b", 0.5, 0.5, 0], ["Cu", "2g", 0, 0.5, 0.6394], ["Sn", "1c", 0.5, 0.5, 0.5], ["Sb", "1d", 0, 0, 0.5], ["Sb", "2g", 0, 0.5, 0.8671]], "relaxed_in": "r²SCAN", "starting_structure": "a guess, made by putting other elements into a known structure and scaling its cell"}, "ground_state": {"method": "r²SCAN", "program": "our DFT code", "energy_above_hull_meV_per_atom": 47, "magnetic_order": "none"}, "notes_on_the_results": {"notes": ["Part of Sn 5p lies far down, among the s bands, which pull its lower mark down to −8.2 eV, so that isn't given as a value.", "Within 1.5 eV of the Fermi level the density of states, per eV and atom and averaged over about 0.1 eV, is highest (0.61) at the lower end of that range. Within 1.5 eV of the Fermi level it is lowest (0.11) at +0.40 eV."]}, "run_times": {"this_property": ["Our DFT code, r²SCAN single point with density of states, 2 runs (10 atoms, 256 k-points, 1,350-point k-mesh for the density of states): 41 to 72 s each on 16 vCPUs (Intel Xeon).", "Of these, the runs added for the analysis of the shells (methods run: r²SCAN) used 11 vCPU-minutes.", "Of these, the runs added for the analysis of the Fermi level (methods run: r²SCAN) used 19 vCPU-minutes.", "A calculation may also rest on runs that weren't added for it."]}}